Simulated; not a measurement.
{"series": "On the (111) face of a bixbyite oxide, SF₄ hands one F to a metal atom, while the rest of it bonds to an O atom", "what_changes": "the compound", "about": "These values are gathered from the members' own records, and the series may have further members that aren't given here. A pair of members is compared in the methods that have both. The methods disagree on it if two put it in opposite orders, each by more than any stated margin, and it's otherwise too close to tell if one is within that margin. Signs are counted likewise. A percentage is null where the mean size is within the margin. Agreement between methods doesn't show that they're right.", "quantities": [{"quantity": "the barrier from the lowest earlier minimum on the surface to the saddle, in eV", "methods_and_checks": ["A model of a step in thermal atomic layer etching. Materials and reagents are varied systematically, so this pair needn't be a known or workable etch. A star marks what is bound to the surface. Each gas is the one written molecule, though some would condense or form dimers, as those of Al and Ga do strongly. Plane-wave PAW DFT on slabs in the DFT code, with no zero-point terms. A learned potential proposed the structures, r²SCAN+rVV10 converged them, and any other method is a single point on those. This sort of step hasn't been checked against measurements on surfaces. RPBE has no dispersion term, so can put a state that dispersion binds, as it does a large adsorbed molecule, far too high. The methods' agreement is therefore also counted without it. A search with twice the effort and another seed led DFT to a highest saddle or a product over 0.1 eV lower in 8 of 28 repeated cases (by up to 1.19 eV), and to another sort of outcome in 3. On bare oxides alone, it found a lower one in 4 of 7. Products in which the halogen has also taken the site of one of the surface's O weren't sought, so the series leave out the few that turned up. "], "members": [{"member": "In₂O₃", "note": "O* + SF₄ → O–SF₃* + F*. S goes to a bridging O of the same In atom. Another pose relaxed to a reacted state, so there may be an easier way. The S–O bond forms before the path's start. A rough scan in DFT found no higher saddle on the way into that adduct. The ligand lands beside the reacting atom. Its own record lists a doubt. ", "r²SCAN+rVV10": 0.1, "HSE06-D3(BJ)": 0.17, "rev-vdW-DF2": 0.16, "RPBE": 0.24, "ωB97M-V": 0.12}, {"member": "Sc₂O₃", "note": "O* + SF₄ → O–SF₃* + F*. S goes to a bridging O of the same Sc atom. Another pose relaxed to a reacted state, so there may be an easier way. The S–O bond forms before the path's start. Any barrier on the way into that adduct is unknown. The ligand lands beside the reacting atom. Its own record lists a doubt.", "r²SCAN+rVV10": 0.04, "HSE06-D3(BJ)": 0.04, "rev-vdW-DF2": 0.05, "RPBE": 0.03, "ωB97M-V": 0.01}, {"member": "Y₂O₃", "note": "O* + SF₄ → O–SF₃* + F*. S goes to a bridging O of the same Y atom. No saddle was found on its path, and the barrier is unknown."}], "agreement": {"margin": 0.03, "all methods but RPBE": {"on_each_member's_sign": {"agree": 1, "disagree": 0, "too_close_to_tell": 1}, "on_each_pair's_order": {"agree": 1, "disagree": 0}}, "all methods": {"on_each_member's_sign": {"agree": 1, "disagree": 0, "too_close_to_tell": 1}, "on_each_pair's_order": {"agree": 1, "disagree": 0}}, "HSE06-D3(BJ) against r²SCAN+rVV10": {"on_each_member's_sign": {"agree": 2, "disagree": 0}, "on_each_pair's_order": {"agree": 1, "disagree": 0}, "mean_difference": 0.035, "mean_absolute_difference_as_percent_of_the_mean_size": 50.0, "mean_absolute_difference_in_changes_between_members_as_percent_of_their_mean_size": 116.7}, "rev-vdW-DF2 against r²SCAN+rVV10": {"on_each_member's_sign": {"agree": 2, "disagree": 0}, "on_each_pair's_order": {"agree": 1, "disagree": 0}, "mean_difference": 0.035, "mean_absolute_difference_as_percent_of_the_mean_size": 50.0, "mean_absolute_difference_in_changes_between_members_as_percent_of_their_mean_size": 83.3}, "ωB97M-V against r²SCAN+rVV10": {"on_each_member's_sign": {"agree": 1, "disagree": 0, "too_close_to_tell": 1}, "on_each_pair's_order": {"agree": 1, "disagree": 0}, "mean_difference": -0.005, "mean_absolute_difference_as_percent_of_the_mean_size": 35.7, "mean_absolute_difference_in_changes_between_members_as_percent_of_their_mean_size": 83.3}, "RPBE against r²SCAN+rVV10": {"on_each_member's_sign": {"agree": 1, "disagree": 0, "too_close_to_tell": 1}, "on_each_pair's_order": {"agree": 1, "disagree": 0}, "mean_difference": 0.065, "mean_absolute_difference_as_percent_of_the_mean_size": 107.1, "mean_absolute_difference_in_changes_between_members_as_percent_of_their_mean_size": 250.0}}}, {"quantity": "the largest rise on the whole way from the reactants to the products, any desorption included, in eV", "methods_and_checks": ["A model of a step in thermal atomic layer etching. Materials and reagents are varied systematically, so this pair needn't be a known or workable etch. A star marks what is bound to the surface. Each gas is the one written molecule, though some would condense or form dimers, as those of Al and Ga do strongly. Plane-wave PAW DFT on slabs in the DFT code, with no zero-point terms. A learned potential proposed the structures, r²SCAN+rVV10 converged them, and any other method is a single point on those. This sort of step hasn't been checked against measurements on surfaces. RPBE has no dispersion term, so can put a state that dispersion binds, as it does a large adsorbed molecule, far too high. The methods' agreement is therefore also counted without it. A search with twice the effort and another seed led DFT to a highest saddle or a product over 0.1 eV lower in 8 of 28 repeated cases (by up to 1.19 eV), and to another sort of outcome in 3. On bare oxides alone, it found a lower one in 4 of 7. Products in which the halogen has also taken the site of one of the surface's O weren't sought, so the series leave out the few that turned up. "], "members": [{"member": "In₂O₃", "note": "O* + SF₄ → O–SF₃* + F*. S goes to a bridging O of the same In atom. Another pose relaxed to a reacted state, so there may be an easier way. The S–O bond forms before the path's start. A rough scan in DFT found no higher saddle on the way into that adduct. The ligand lands beside the reacting atom. Its own record lists a doubt. ", "r²SCAN+rVV10": 0.1, "HSE06-D3(BJ)": 0.17, "rev-vdW-DF2": 0.16, "RPBE": 0.29, "ωB97M-V": 0.12}, {"member": "Sc₂O₃", "note": "O* + SF₄ → O–SF₃* + F*. S goes to a bridging O of the same Sc atom. Another pose relaxed to a reacted state, so there may be an easier way. The S–O bond forms before the path's start. Any barrier on the way into that adduct is unknown. The ligand lands beside the reacting atom. Its own record lists a doubt.", "r²SCAN+rVV10": 0.04, "HSE06-D3(BJ)": 0.04, "rev-vdW-DF2": 0.05, "RPBE": 0.03, "ωB97M-V": 0.01}, {"member": "Y₂O₃", "note": "O* + SF₄ → O–SF₃* + F*. S goes to a bridging O of the same Y atom. No saddle was found on its path, and the barrier is unknown."}], "agreement": {"margin": 0.03, "all methods but RPBE": {"on_each_member's_sign": {"agree": 1, "disagree": 0, "too_close_to_tell": 1}, "on_each_pair's_order": {"agree": 1, "disagree": 0}}, "all methods": {"on_each_member's_sign": {"agree": 1, "disagree": 0, "too_close_to_tell": 1}, "on_each_pair's_order": {"agree": 1, "disagree": 0}}, "HSE06-D3(BJ) against r²SCAN+rVV10": {"on_each_member's_sign": {"agree": 2, "disagree": 0}, "on_each_pair's_order": {"agree": 1, "disagree": 0}, "mean_difference": 0.035, "mean_absolute_difference_as_percent_of_the_mean_size": 50.0, "mean_absolute_difference_in_changes_between_members_as_percent_of_their_mean_size": 116.7}, "rev-vdW-DF2 against r²SCAN+rVV10": {"on_each_member's_sign": {"agree": 2, "disagree": 0}, "on_each_pair's_order": {"agree": 1, "disagree": 0}, "mean_difference": 0.035, "mean_absolute_difference_as_percent_of_the_mean_size": 50.0, "mean_absolute_difference_in_changes_between_members_as_percent_of_their_mean_size": 83.3}, "ωB97M-V against r²SCAN+rVV10": {"on_each_member's_sign": {"agree": 1, "disagree": 0, "too_close_to_tell": 1}, "on_each_pair's_order": {"agree": 1, "disagree": 0}, "mean_difference": -0.005, "mean_absolute_difference_as_percent_of_the_mean_size": 35.7, "mean_absolute_difference_in_changes_between_members_as_percent_of_their_mean_size": 83.3}, "RPBE against r²SCAN+rVV10": {"on_each_member's_sign": {"agree": 1, "disagree": 0, "too_close_to_tell": 1}, "on_each_pair's_order": {"agree": 1, "disagree": 0}, "mean_difference": 0.09, "mean_absolute_difference_as_percent_of_the_mean_size": 142.9, "mean_absolute_difference_in_changes_between_members_as_percent_of_their_mean_size": 333.3}}}, {"quantity": "the saddle's energy from the gas, in eV", "methods_and_checks": ["A model of a step in thermal atomic layer etching. Materials and reagents are varied systematically, so this pair needn't be a known or workable etch. A star marks what is bound to the surface. Each gas is the one written molecule, though some would condense or form dimers, as those of Al and Ga do strongly. Plane-wave PAW DFT on slabs in the DFT code, with no zero-point terms. A learned potential proposed the structures, r²SCAN+rVV10 converged them, and any other method is a single point on those. This sort of step hasn't been checked against measurements on surfaces. RPBE has no dispersion term, so can put a state that dispersion binds, as it does a large adsorbed molecule, far too high. The methods' agreement is therefore also counted without it. A search with twice the effort and another seed led DFT to a highest saddle or a product over 0.1 eV lower in 8 of 28 repeated cases (by up to 1.19 eV), and to another sort of outcome in 3. On bare oxides alone, it found a lower one in 4 of 7. Products in which the halogen has also taken the site of one of the surface's O weren't sought, so the series leave out the few that turned up. "], "members": [{"member": "In₂O₃", "note": "O* + SF₄ → O–SF₃* + F*. S goes to a bridging O of the same In atom. Another pose relaxed to a reacted state, so there may be an easier way. The S–O bond forms before the path's start. A rough scan in DFT found no higher saddle on the way into that adduct. The ligand lands beside the reacting atom. Its own record lists a doubt. ", "r²SCAN+rVV10": -0.95, "HSE06-D3(BJ)": -0.66, "rev-vdW-DF2": -0.62, "RPBE": 0.29, "ωB97M-V": -0.74}, {"member": "Sc₂O₃", "note": "O* + SF₄ → O–SF₃* + F*. S goes to a bridging O of the same Sc atom. Another pose relaxed to a reacted state, so there may be an easier way. The S–O bond forms before the path's start. Any barrier on the way into that adduct is unknown. The ligand lands beside the reacting atom. Its own record lists a doubt.", "r²SCAN+rVV10": -1.1, "HSE06-D3(BJ)": -0.95, "rev-vdW-DF2": -0.88, "RPBE": 0.05, "ωB97M-V": -0.87}, {"member": "Y₂O₃", "note": "O* + SF₄ → O–SF₃* + F*. S goes to a bridging O of the same Y atom. No saddle was found on its path, and the barrier is unknown."}], "agreement": {"margin": 0.03, "all methods but RPBE": {"on_each_member's_sign": {"agree": 2, "disagree": 0}, "on_each_pair's_order": {"agree": 1, "disagree": 0}}, "all methods": {"on_each_member's_sign": {"agree": 0, "disagree": 2}, "on_each_pair's_order": {"agree": 1, "disagree": 0}}, "HSE06-D3(BJ) against r²SCAN+rVV10": {"on_each_member's_sign": {"agree": 2, "disagree": 0}, "on_each_pair's_order": {"agree": 1, "disagree": 0}, "mean_difference": 0.22, "mean_absolute_difference_as_percent_of_the_mean_size": 21.5, "mean_absolute_difference_in_changes_between_members_as_percent_of_their_mean_size": 93.3}, "rev-vdW-DF2 against r²SCAN+rVV10": {"on_each_member's_sign": {"agree": 2, "disagree": 0}, "on_each_pair's_order": {"agree": 1, "disagree": 0}, "mean_difference": 0.275, "mean_absolute_difference_as_percent_of_the_mean_size": 26.8, "mean_absolute_difference_in_changes_between_members_as_percent_of_their_mean_size": 73.3}, "ωB97M-V against r²SCAN+rVV10": {"on_each_member's_sign": {"agree": 2, "disagree": 0}, "on_each_pair's_order": {"agree": 1, "disagree": 0}, "mean_difference": 0.22, "mean_absolute_difference_as_percent_of_the_mean_size": 21.5, "mean_absolute_difference_in_changes_between_members_as_percent_of_their_mean_size": 13.3}, "RPBE against r²SCAN+rVV10": {"on_each_member's_sign": {"agree": 0, "disagree": 2}, "on_each_pair's_order": {"agree": 1, "disagree": 0}, "mean_difference": 1.2, "mean_absolute_difference_as_percent_of_the_mean_size": 116.6, "mean_absolute_difference_in_changes_between_members_as_percent_of_their_mean_size": 60.0}}}, {"quantity": "the adsorption energy, in eV", "methods_and_checks": ["A model of a step in thermal atomic layer etching. Materials and reagents are varied systematically, so this pair needn't be a known or workable etch. A star marks what is bound to the surface. Each gas is the one written molecule, though some would condense or form dimers, as those of Al and Ga do strongly. Plane-wave PAW DFT on slabs in the DFT code, with no zero-point terms. A learned potential proposed the structures, r²SCAN+rVV10 converged them, and any other method is a single point on those. This sort of step hasn't been checked against measurements on surfaces. RPBE has no dispersion term, so can put a state that dispersion binds, as it does a large adsorbed molecule, far too high. The methods' agreement is therefore also counted without it. A search with twice the effort and another seed led DFT to a highest saddle or a product over 0.1 eV lower in 8 of 28 repeated cases (by up to 1.19 eV), and to another sort of outcome in 3. On bare oxides alone, it found a lower one in 4 of 7. Products in which the halogen has also taken the site of one of the surface's O weren't sought, so the series leave out the few that turned up. "], "members": [{"member": "In₂O₃", "note": "O* + SF₄ → O–SF₃* + F*. The gas is bound as an adduct, by its S to the surface's O. A ligand has all but passed to the surface. The ligand lands beside the reacting atom. Its own record lists a doubt.", "r²SCAN+rVV10": -1.06, "HSE06-D3(BJ)": -0.83, "rev-vdW-DF2": -0.78, "RPBE": 0.05, "ωB97M-V": -0.86}, {"member": "Sc₂O₃", "note": "O* + SF₄ → O–SF₃* + F*. The gas is bound as an adduct, by its S to the surface's O. The ligand lands beside the reacting atom. Its own record lists a doubt.", "r²SCAN+rVV10": -1.14, "HSE06-D3(BJ)": -0.99, "rev-vdW-DF2": -0.93, "RPBE": 0.02, "ωB97M-V": -0.88}], "agreement": {"margin": 0.03, "all methods but RPBE": {"on_each_member's_sign": {"agree": 2, "disagree": 0}, "on_each_pair's_order": {"agree": 0, "disagree": 0, "too_close_to_tell": 1}}, "all methods": {"on_each_member's_sign": {"agree": 0, "disagree": 1, "too_close_to_tell": 1}, "on_each_pair's_order": {"agree": 0, "disagree": 0, "too_close_to_tell": 1}}, "HSE06-D3(BJ) against r²SCAN+rVV10": {"on_each_member's_sign": {"agree": 2, "disagree": 0}, "on_each_pair's_order": {"agree": 1, "disagree": 0}, "mean_difference": 0.19, "mean_absolute_difference_as_percent_of_the_mean_size": 17.3, "mean_absolute_difference_in_changes_between_members_as_percent_of_their_mean_size": 100.0}, "rev-vdW-DF2 against r²SCAN+rVV10": {"on_each_member's_sign": {"agree": 2, "disagree": 0}, "on_each_pair's_order": {"agree": 1, "disagree": 0}, "mean_difference": 0.245, "mean_absolute_difference_as_percent_of_the_mean_size": 22.3, "mean_absolute_difference_in_changes_between_members_as_percent_of_their_mean_size": 87.5}, "ωB97M-V against r²SCAN+rVV10": {"on_each_member's_sign": {"agree": 2, "disagree": 0}, "on_each_pair's_order": {"agree": 0, "disagree": 0, "too_close_to_tell": 1}, "mean_difference": 0.23, "mean_absolute_difference_as_percent_of_the_mean_size": 20.9, "mean_absolute_difference_in_changes_between_members_as_percent_of_their_mean_size": 75.0}, "RPBE against r²SCAN+rVV10": {"on_each_member's_sign": {"agree": 0, "disagree": 1, "too_close_to_tell": 1}, "on_each_pair's_order": {"agree": 0, "disagree": 0, "too_close_to_tell": 1}, "mean_difference": 1.14, "mean_absolute_difference_as_percent_of_the_mean_size": 103.2, "mean_absolute_difference_in_changes_between_members_as_percent_of_their_mean_size": 62.5}}}, {"quantity": "the reaction energy, in eV", "methods_and_checks": ["A model of a step in thermal atomic layer etching. Materials and reagents are varied systematically, so this pair needn't be a known or workable etch. A star marks what is bound to the surface. Each gas is the one written molecule, though some would condense or form dimers, as those of Al and Ga do strongly. Plane-wave PAW DFT on slabs in the DFT code, with no zero-point terms. A learned potential proposed the structures, r²SCAN+rVV10 converged them, and any other method is a single point on those. This sort of step hasn't been checked against measurements on surfaces. RPBE has no dispersion term, so can put a state that dispersion binds, as it does a large adsorbed molecule, far too high. The methods' agreement is therefore also counted without it. A search with twice the effort and another seed led DFT to a highest saddle or a product over 0.1 eV lower in 8 of 28 repeated cases (by up to 1.19 eV), and to another sort of outcome in 3. On bare oxides alone, it found a lower one in 4 of 7. Products in which the halogen has also taken the site of one of the surface's O weren't sought, so the series leave out the few that turned up. "], "members": [{"member": "In₂O₃", "note": "O* + SF₄ → O–SF₃* + F*. The ligand lands beside the reacting atom. In its lowest product a second ligand has largely left too, so its value isn't this step's."}, {"member": "Sc₂O₃", "note": "O* + SF₄ → O–SF₃* + F*. It's to the lowest product that was found, and not the path's own. In that product the ligand is mainly on another metal atom than the reacting one. Its own record lists a doubt.", "r²SCAN+rVV10": -2.72, "HSE06-D3(BJ)": -2.63, "rev-vdW-DF2": -2.4, "RPBE": -1.61, "ωB97M-V": -2.65}, {"member": "Y₂O₃", "note": "O* + SF₄ → O–SF₃* + F*. It's to the lowest product that was found, and not the path's own. In that product the ligand is mainly on another metal atom than the reacting one. Its own record lists a doubt.", "r²SCAN+rVV10": -4.05, "HSE06-D3(BJ)": -3.92, "rev-vdW-DF2": -3.71, "RPBE": -2.99, "ωB97M-V": -4.06}], "agreement": {"margin": 0.03, "all methods but RPBE": {"on_each_member's_sign": {"agree": 2, "disagree": 0}, "on_each_pair's_order": {"agree": 1, "disagree": 0}}, "all methods": {"on_each_member's_sign": {"agree": 2, "disagree": 0}, "on_each_pair's_order": {"agree": 1, "disagree": 0}}, "HSE06-D3(BJ) against r²SCAN+rVV10": {"on_each_member's_sign": {"agree": 2, "disagree": 0}, "on_each_pair's_order": {"agree": 1, "disagree": 0}, "mean_difference": 0.11, "mean_absolute_difference_as_percent_of_the_mean_size": 3.2, "mean_absolute_difference_in_changes_between_members_as_percent_of_their_mean_size": 3.0}, "rev-vdW-DF2 against r²SCAN+rVV10": {"on_each_member's_sign": {"agree": 2, "disagree": 0}, "on_each_pair's_order": {"agree": 1, "disagree": 0}, "mean_difference": 0.33, "mean_absolute_difference_as_percent_of_the_mean_size": 9.7, "mean_absolute_difference_in_changes_between_members_as_percent_of_their_mean_size": 1.5}, "ωB97M-V against r²SCAN+rVV10": {"on_each_member's_sign": {"agree": 2, "disagree": 0}, "on_each_pair's_order": {"agree": 1, "disagree": 0}, "mean_difference": 0.03, "mean_absolute_difference_as_percent_of_the_mean_size": 1.2, "mean_absolute_difference_in_changes_between_members_as_percent_of_their_mean_size": 6.0}, "RPBE against r²SCAN+rVV10": {"on_each_member's_sign": {"agree": 2, "disagree": 0}, "on_each_pair's_order": {"agree": 1, "disagree": 0}, "mean_difference": 1.08, "mean_absolute_difference_as_percent_of_the_mean_size": 32.1, "mean_absolute_difference_in_changes_between_members_as_percent_of_their_mean_size": 3.8}}}]}